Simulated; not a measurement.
{"formula": "Sr3AgSbO6", "space_group": "R-3c", "property": "phonon spectrum", "method": {"name": "harmonic phonons by finite displacements in r²SCAN", "program": "The DFT code for the forces and phonopy 4.13 for the interpolation, with our own scripts for the force constants and sums", "known_error": "In our tests of r²SCAN on insulators without moments, the highest optical frequency at Γ, without any longitudinal shift, was typically 1.3% from the measured one (91 crystals) and the entropy at 298 K 1.2% (62), with nine in ten within about 6 and 4%, but one soft polar mode was 30% too low."}, "notes": ["The force constants are from frozen waves at 4 distinct wavevectors, on a superlattice that is at least 13 Å across.", "The LO–TO splitting is from Born charges and ε∞ found by perturbation theory with r²SCAN.", "The sums over the modes are given whether or not the crystal survives to each temperature, and leave out anharmonicity and thermal expansion.", "An instability between the calculated wavevectors could be missed, as could a weak one to a uniform strain.", "The Debye temperature is that of a Debye spectrum with the same mean frequency, and can lie far from the usual one, which rests on the sound waves.", "The dispersion's lines are in the reciprocal axes of the conventional cell, and run from Γ up to the wave that doubles the primitive cell. A point with * is interpolated, which is least sure for the lowest branches, and can make a real mode imaginary. At ζ = 0 the longitudinal modes have their shift for that direction.", "Wavevectors q are in the reciprocal axes of the conventional cell.", "The values leave out spin–orbit coupling.", "The remaining notes are on the crystal's structure and ground state.", "r²SCAN puts Cu's and Ag's filled d levels too high, so such a compound's gap is typically 0.8 to 1.5 eV too narrow, and can close."], "structure": {"cell": {"a": 9.722, "c": 11.971}, "sites": [["Ag", "6a", 0, 0, 0.25], ["Sr", "18e", 0.348, 0, 0.25], ["Sb", "6b", 0, 0, 0], ["O", "36f", 0.0246, 0.1811, 0.4048]], "relaxed_in": "r²SCAN", "starting_structure": "a guess, made by putting other elements into another crystal's structure, and relaxing or resizing it with learned potentials"}, "values": {"has_imaginary_modes": false, "highest_frequency_cm-1": 633, "optical_frequencies_at_gamma_cm-1": [51, 51, 59, 59, 95, 95, 102, 105, 116, 120, 120, 124, 134, 134, 138, 150, 153, 153, 164, 164, 165, 167, 167, 184, 192, 192, 194, 194, 196, 209, 209, 212, 218, 254, 258, 258, 300, 300, 307, 333, 357, 357, 371, 371, 378, 392, 392, 410, 410, 427, 435, 505, 505, 531, 538, 538, 540, 540, 561, 564, 564, 626, 630], "frequencies_at_zone_boundary_cm-1": {"q = (1/2, 0, 1/2)": [48, 48, 52, 52, 77, 77, 85, 85, 97, 97, 111, 111, 119, 119, 121, 121, 132, 132, 141, 141, 147, 147, 157, 157, 180, 180, 186, 186, 194, 194, 202, 202, 203, 203, 223, 223, 279, 279, 284, 284, 291, 291, 356, 356, 358, 358, 385, 385, 395, 395, 421, 421, 438, 438, 508, 508, 519, 519, 551, 551, 555, 555, 598, 598, 630, 630], "q = (0, 1/2, 1)": [50, 53, 53, 54, 74, 77, 80, 90, 99, 102, 104, 111, 113, 115, 120, 124, 132, 139, 141, 148, 152, 154, 164, 167, 174, 175, 175, 181, 182, 189, 192, 204, 208, 213, 213, 237, 255, 268, 283, 294, 297, 309, 342, 355, 356, 369, 374, 383, 386, 397, 407, 429, 440, 450, 477, 502, 531, 538, 543, 543, 553, 566, 596, 605, 629, 632], "q = (0, 0, 3/2)": [54, 54, 54, 54, 87, 87, 94, 94, 94, 94, 116, 116, 122, 122, 122, 122, 134, 134, 134, 134, 142, 142, 166, 166, 178, 178, 178, 178, 198, 198, 198, 198, 202, 202, 209, 209, 287, 287, 287, 287, 296, 296, 358, 358, 358, 358, 363, 363, 404, 404, 404, 404, 448, 448, 498, 498, 498, 498, 570, 570, 582, 582, 582, 582, 632, 632]}, "dispersion_cm-1": {"(ζ, 0, 0)": {"ζ = 0": [0, 0, 0, 51, 51, 59, 62, 95, 99, 102, 105, 116, 120, 120, 124, 134, 137, 138, 150, 153, 153, 164, 164, 165, 167, 173, 184, 192, 192, 194, 196, 209, 209, 212, 218, 240, 254, 258, 259, 300, 304, 307, 333, 357, 371, 371, 378, 392, 392, 398, 410, 427, 435, 453, 505, 505, 531, 538, 540, 540, 545, 561, 564, 620, 626, 630], "ζ = 3/4*": [50, 51, 53, 54, 72, 80, 85, 86, 99, 102, 104, 108, 110, 116, 124, 129, 139, 140, 142, 143, 150, 152, 157, 161, 169, 171, 173, 182, 186, 187, 189, 211, 211, 213, 218, 228, 262, 271, 281, 300, 300, 305, 342, 356, 356, 360, 367, 388, 395, 396, 408, 426, 440, 448, 482, 494, 519, 528, 551, 554, 566, 572, 590, 600, 629, 632], "ζ = 3/2": [50, 53, 53, 54, 74, 77, 80, 90, 99, 102, 104, 111, 113, 115, 120, 124, 132, 139, 141, 148, 152, 154, 164, 167, 174, 175, 175, 181, 182, 189, 192, 204, 208, 213, 213, 237, 255, 268, 283, 294, 297, 309, 342, 355, 356, 369, 374, 383, 386, 397, 407, 429, 440, 450, 477, 502, 531, 538, 543, 543, 553, 566, 596, 605, 629, 632]}, "(ζ, ζ, 0)": {"ζ = 0": [0, 0, 0, 51, 51, 59, 62, 95, 99, 102, 105, 116, 120, 120, 124, 134, 137, 138, 150, 153, 153, 164, 164, 165, 167, 173, 184, 192, 192, 194, 196, 209, 209, 212, 218, 240, 254, 258, 259, 300, 304, 307, 333, 357, 371, 371, 378, 392, 392, 398, 410, 427, 435, 453, 505, 505, 531, 538, 540, 540, 545, 561, 564, 620, 626, 630], "ζ = 1/3*": [48, 51, 53, 54, 58, 75, 86, 94, 95, 101, 111, 112, 114, 117, 121, 131, 133, 133, 136, 145, 150, 154, 157, 169, 174, 179, 179, 183, 185, 188, 190, 205, 213, 214, 221, 230, 256, 270, 285, 287, 296, 308, 338, 358, 359, 369, 381, 381, 386, 399, 407, 431, 439, 445, 483, 506, 525, 534, 544, 550, 554, 563, 587, 609, 628, 632], "ζ = 1/2": [50, 53, 53, 54, 74, 77, 80, 90, 99, 102, 104, 111, 113, 115, 120, 124, 132, 139, 141, 148, 152, 154, 164, 167, 174, 175, 175, 181, 182, 189, 192, 204, 208, 213, 213, 237, 255, 268, 283, 294, 297, 309, 342, 355, 356, 369, 374, 383, 386, 397, 407, 429, 440, 450, 477, 502, 531, 538, 543, 543, 553, 566, 596, 605, 629, 632]}, "(0, 0, ζ)": {"ζ = 0": [0, 0, 0, 51, 51, 59, 59, 95, 95, 105, 107, 116, 120, 120, 124, 134, 134, 140, 150, 153, 153, 164, 164, 165, 167, 167, 184, 192, 192, 194, 194, 196, 209, 209, 218, 231, 255, 258, 258, 300, 300, 307, 357, 357, 371, 371, 378, 392, 392, 410, 410, 427, 435, 438, 505, 505, 538, 538, 540, 540, 561, 564, 564, 618, 626, 630], "ζ = 3/4*": [45, 45, 52, 52, 73, 73, 86, 92, 95, 95, 108, 108, 114, 114, 121, 121, 126, 144, 146, 150, 150, 155, 155, 158, 169, 169, 176, 176, 194, 194, 198, 201, 212, 216, 216, 216, 274, 275, 275, 296, 296, 310, 350, 353, 353, 363, 363, 392, 392, 409, 417, 417, 435, 451, 490, 490, 526, 526, 554, 554, 557, 583, 583, 603, 630, 631], "ζ = 3/2": [54, 54, 54, 54, 87, 87, 94, 94, 94, 94, 116, 116, 122, 122, 122, 122, 134, 134, 134, 134, 142, 142, 166, 166, 178, 178, 178, 178, 198, 198, 198, 198, 202, 202, 209, 209, 287, 287, 287, 287, 296, 296, 358, 358, 358, 358, 363, 363, 404, 404, 404, 404, 448, 448, 498, 498, 498, 498, 570, 570, 582, 582, 582, 582, 632, 632]}}, "density_of_states": {"bin_width_cm-1": 40, "percent_of_modes": [0, 8, 12, 14, 12, 8, 3, 6, 4, 7, 5, 2, 4, 6, 4, 4]}, "mean_frequency_cm-1": 274, "mean_frequency_by_element_cm-1": {"Ag": 90, "Sr": 138, "Sb": 236, "O": 378}, "debye_temperature_of_the_mean_frequency_K": 525, "widest_gap_cm-1": 24, "branch_groups": [{"branches": 36, "range_cm-1": [0, 240], "kinetic_energy_percent": {"Sr": 49, "O": 23, "Ag": 17, "Sb": 11}}, {"branches": 6, "range_cm-1": [254, 310], "kinetic_energy_percent": {"O": 97}}, {"branches": 12, "range_cm-1": [333, 453], "kinetic_energy_percent": {"O": 89}}, {"branches": 12, "range_cm-1": [477, 633], "kinetic_energy_percent": {"O": 94}}], "zero_point_energy_meV_per_atom": 50.9, "vibrational_free_energy_meV_per_atom": {"50 K": 51, "100 K": 48, "200 K": 34, "298 K": 11, "600 K": -97, "1000 K": -297}, "vibrational_entropy_J_per_K_mol_atoms": {"50 K": 2.6, "100 K": 8.1, "200 K": 18.1, "298 K": 25.9, "600 K": 41.7, "1000 K": 54.1}, "isochoric_heat_capacity_J_per_K_mol_atoms": {"50 K": 5.0, "100 K": 11.1, "200 K": 17.9, "298 K": 20.9, "600 K": 23.8, "1000 K": 24.5}, "isochoric_specific_heat_at_298_K_J_per_g_K": 0.392, "mean_on_site_force_constant_N_per_m": {"Ag": 74, "Sr": 113, "Sb": 565, "O": 156}, "rms_displacement_along_one_axis_at_298_K_Å": {"Ag": 0.131, "Sr": 0.083, "Sb": 0.061, "O": 0.091}, "rms_displacement_along_one_axis_at_0_K_Å": {"Ag": 0.048, "Sr": 0.04, "Sb": 0.03, "O": 0.059}, "rms_displacement_by_axis_at_298_K_Å": {"Ag": {"c": 0.069, "perpendicular to c": 0.153}, "Sr": {"c": 0.082, "perpendicular to c": 0.083}, "Sb": {"c": 0.059, "perpendicular to c": 0.061}, "O": {"c": 0.088, "perpendicular to c": 0.092}}}, "ground_state": {"method": "r²SCAN", "program": "dft", "energy_above_hull_meV_per_atom": 0, "magnetic_order": "none"}, "notes_on_the_results": {"notes": ["The optical frequencies at Γ are without the shift of the longitudinal modes, which takes none above the highest.", "The zone's boundary is listed only where a wave doubles the cell. The softest mode there has 82% of its kinetic energy on Ag and 14% on Sr, and moves the atoms mostly perpendicular to c. Ag moves furthest."]}, "run_times": {"this_property": ["r²SCAN single point (22 atoms, 128 k-points): 22 s on 4 vCPUs (AMD EPYC).", "r²SCAN single point, 56 runs: from 22 s (22 atoms, 128 k-points) to 79 s (44 atoms, 64 k-points) on 16 vCPUs (AMD EPYC), summing to 43 min.", "r²SCAN DFPT permittivity and Born charges with their ground state (22 atoms, 54 k-points, further k-points of its own for the field's response): 23 s on 16 vCPUs (AMD EPYC).", "phonopy, phonon spectrum and thermal properties from given force constants (22 atoms): 5 s on 4 vCPUs (AMD EPYC).", "phonopy, phonon density of states from given force constants (22 atoms): 3 s on 4 vCPUs (AMD EPYC).", "phonopy, phonon dispersion from given force constants (22 atoms): 2 s on 4 vCPUs (AMD EPYC).", "Together these used 12 vCPU-hours."]}}